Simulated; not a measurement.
{"formula": "Sr4Rh2ZrO9", "space_group": "P321", "property": "effective masses", "method": {"name": "r²SCAN without spin–orbit coupling or phonons, as the bare bands' conductivity masses, averaged over each edge's carriers at 300 K", "program": "The DFT code and BoltzTraP2 26.3.1"}, "notes": ["A carrier's mass is the harmonic mean over directions.", "The distance to the next band is the least at one k-point, among the states within 0.1 eV of the edge.", "A density-of-states mass gives the effective density of states at 300 K, and can lie under the conductivity mass where a band isn't parabolic.", "Values are capped at 50 mₑ. A heavier mass is only rough, and the interpolation's noise can make it far too light.", "Coordinates of k are in the reciprocal axes of the conventional cell.", "The remaining notes are on the crystal's structure and ground state.", "In our tests on compounds of Rh, Ir, Pd, Pt or Au with oxygen or a halogen, the gap in r²SCAN was typically 30 to 50% narrower than HSE06's, which may itself be too wide."], "caution": "Some of these results are doubtful; see the notes after them.", "structure": {"cell": {"a": 9.701, "c": 8.145}, "sites": [["Sr", "3e", 0.3693, 0, 0], ["Sr", "3f", 0.3209, 0, 0.5], ["Sr", "6g", 0.0367, 0.7003, 0.7469], ["Rh", "2c", 0, 0, 0.3333], ["Rh", "2d", "1/3", "2/3", 0.5703], ["Rh", "2d", "1/3", "2/3", 0.9037], ["Zr", "1a", 0, 0, 0], ["Zr", "2d", "1/3", "2/3", 0.24], ["O", "3f", 0.8431, 0, 0.5], ["O", "6g", 0.0032, 0.1656, 0.1736], ["O", "6g", 0.1611, 0.5155, 0.7369], ["O", "6g", 0.1782, 0.684, 0.0632], ["O", "6g", 0.1867, 0.6935, 0.4114]], "relaxed_in": "r²SCAN", "starting_structure": "a guess, made by putting other elements into another crystal's structure, and relaxing or resizing it with learned potentials"}, "values": {"electron_mass_mₑ": 8.2, "electron_masses_by_direction_mₑ": {"in the ab plane": 35, "along c": 3.2}, "electron_density_of_states_mass_mₑ": 15, "effective_density_of_conduction_states_at_300_K_per_cm3": 1.5e+21, "conduction_bottom_at": "L", "distance_to_the_next_conduction_band_eV": 0.0, "hole_mass_mₑ": 23, "hole_masses_by_direction_mₑ": {"in the ab plane": "over 50", "along c": 9.6}, "hole_density_of_states_mass_mₑ": 18, "effective_density_of_valence_states_at_300_K_per_cm3": 1.9e+21, "valence_top_at": "Γ", "distance_to_the_next_valence_band_eV": 0.0}, "ground_state": {"method": "r²SCAN", "program": "dft", "energy_above_hull_meV_per_atom": 0, "magnetic_order": "none"}, "notes_on_the_results": {"notes": ["Holes, whose edge lies at Γ: 70 mₑ in the ab plane and 9.60 along c, with a harmonic mean of 22.6. Their density-of-states mass, with all bands and valleys, is 17.7 mₑ. At the edge's own wavevector, the next band lies 0.07 eV lower. Among the states within 0.1 eV of the edge, that vertical distance falls to zero.", "With spin–orbit coupling the valence top is at a point near k = (0, 0.46, 0.46), so the holes' masses may differ from these."], "on_the_method": {"known_error": "We have no test on bands as narrow as its electrons' and holes', whose masses depend strongly on the functional, and whose real carriers often hop as small polarons."}}, "run_times": {"this_property": ["r²SCAN single point with band energies, 5 runs (48 atoms, 18 k-points): from 29 s (bands at 19 k-points) to 5.2 min (bands at 320 k-points) on 16 vCPUs (AMD EPYC), summing to 15 min.", "BoltzTraP2, band interpolation and Boltzmann transport (48 atoms, 20 bands, 259 irreducible k-points): 5 s on 4 vCPUs (AMD EPYC).", "Together these used 3.9 vCPU-hours."]}}